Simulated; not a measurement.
{"property": "energy of slip along a plane", "host": "AlAs", "host_structure": "zinc-blende", "slip": "slip by 1/6[1 1 -2] on (1 1 1), in the glide set, beside an intrinsic fault, as in twinning", "series": ["The slip by 1/6[1 1 -2] on (1 1 1), in the glide set, beside an intrinsic fault, as in twinning in zinc-blende crystals", "Slip in zinc-blende AlAs"], "definition": "It's the generalised stacking-fault energy: the excess over the perfect crystal, for each unit of area, as the crystal above a plane slips on that below. Its highest value is the unstable fault energy, and isn't a dislocation's Peierls barrier. On the straight path the atoms and the cell relax only along the normal. No atom relaxes along the vector, and the plane keeps its smallest cell, so a lower route may exist.", "method": "r²SCAN, with plane waves and PAW, in a leaning periodic cell of 14 atoms with no vacuum, and one slip plane in its 23 Å. The learned potential PET-MAD mapped 99 shifts, up to 0.8 Å to either side of the straight path. It found no route over 4% lower, and r²SCAN's top fell by under 2% when it was shaken and freed sideways. The plane waves faded out smoothly about a cutoff of 390 eV, with Gaussian smearing of 0.05 eV, and energies are taken to zero width. It was relaxed on 7×7×1 k-points, and its energy is on 12×12×1. The DFT code's search for lower electronic states ran on each final structure, and included magnetic ones. HSE06, PBEsol and LDA repeated the highest points and the end as single points on r²SCAN's structures, at 300, 300 and 300 eV. The structures were scaled by 0.999 for PBEsol and 0.991 for LDA, which brings the pure host to that functional's own volume. HSE06 took the coarser mesh, and its energies add r²SCAN's change from that to the finer one. There is no spin–orbit coupling, and no vibration or temperature. Neighbours are listed out to 3.00 Å, or to 1.22 times the nearest one's distance if that is more.", "known_errors": "The energy of slip hasn't been checked against measurements. Cells half as long again moved six curves' tops by 0.3% on average. A search on a wider grid, with about four times the points, found no lower unbroken path for any of 20 curves drawn at random.", "geometry_r2SCAN": {"vector_in_the_printed_cells_ang": [2.008, 1.159, 0.0], "its_length_ang": 2.318, "gap_between_the_atomic_planes_ang": 0.82}, "straight_path": {"highest_energy_mJ_per_m2": {"r2SCAN": 1357, "HSE06": 1369, "PBEsol": 1306, "LDA": 1347}, "agreement": "The methods agree on the sign. They span 63, or 5% of their mean size.", "its_share_of_the_vector": 0.5, "steepest_slope_r2SCAN_GPa": 18.77, "curve_r2SCAN": {"share_of_the_vector": [0.0, 0.1, 0.2, 0.3, 0.4, 0.5, 0.6, 0.7, 0.8, 0.9, 1.0], "energy_mJ_per_m2": [26.7, 238, 655, 1036, 1278, 1357, 1274, 1029, 647, 233, 23.8], "restoring_stress_GPa": [0.0, 15.8, 18.44, 13.77, 6.93, -0.1, -7.11, -13.85, -18.38, -15.63, 0.0], "expansion_along_the_normal_ang": [0.03, 0.06, 0.13, 0.19, 0.24, 0.25, 0.23, 0.19, 0.12, 0.06, 0.03], "gap_on_the_mesh_eV": [1.91, 1.54, 0.91, 0.5, 0.32, 0.3, 0.38, 0.61, 1.06, 1.67, 2.05], "shortest_distance_across_the_plane_ang": ["As–Al 2.46", "As–Al 2.38", "As–Al 2.33", "As–Al 2.31", "As–Al 2.31", "As–Al 2.30", "As–Al 2.31", "As–Al 2.31", "As–Al 2.33", "As–Al 2.38", "As–Al 2.46"]}, "at_the_highest_point_r2SCAN": {"on_the_coarser_mesh_mJ_per_m2": 1369, "nearest_inequivalent_atoms": [{"element": "As", "height_ang": -3.81, "neighbours_ang": "4 Al at 2.460", "bader_charge_e": -2.1}, {"element": "Al", "height_ang": -2.99, "neighbours_ang": "1 As at 2.422, 3 As at 2.460", "bader_charge_e": 2.12}, {"element": "As", "height_ang": -0.56, "neighbours_ang": "2 Al at 2.303, 1 Al at 2.422", "bader_charge_e": -2.07}, {"element": "Al", "height_ang": 0.56, "neighbours_ang": "2 As at 2.303, 1 As at 2.433", "bader_charge_e": 2.07}, {"element": "As", "height_ang": 3.0, "neighbours_ang": "1 Al at 2.433, 3 Al at 2.458", "bader_charge_e": -2.13}, {"element": "Al", "height_ang": 3.81, "neighbours_ang": "1 As at 2.452, 3 As at 2.458", "bader_charge_e": 2.11}], "cell_ang": [[4.016, 0.0, 0.0], [2.008, 3.478, 0.0], [-1.004, -0.58, 23.199]], "atoms_ang": ["Al 2.008 1.159 0.323", "As 2.008 1.159 2.774", "Al 4.016 2.318 3.608", "As 4.016 2.318 6.068", "Al 2.008 1.159 6.889", "As 2.008 1.159 9.312", "Al 5.019 2.898 10.441", "As 5.019 2.898 12.873", "Al 1.004 0.580 13.689", "As 1.004 0.580 16.142", "Al 3.012 1.739 16.967", "As 3.012 1.739 19.419", "Al 5.019 2.898 20.245", "As 5.019 2.898 22.697"]}}, "energy_at_the_straight_path's_end_mJ_per_m2": {"r2SCAN": 23.8, "HSE06": 19.9, "PBEsol": 14.2, "LDA": 15.2}, "perfect_crystal_r2SCAN": {"space_group": "F-43m (216)", "unstrained_cell_to_which_the_indices_refer": {"a_ang": 5.679, "b_ang": 5.679, "c_ang": 5.679, "alpha": 90.0, "beta": 90.0, "gamma": 90.0}, "bulk_modulus_at_fixed_shape_and_sites_GPa": 76, "unstrained_gap_eV": 1.81, "atoms": [{"element": "Al", "neighbours_ang": "4 As at 2.459", "bader_charge_e": 2.11}, {"element": "As", "neighbours_ang": "4 Al at 2.459", "bader_charge_e": -2.11}]}, "run_times": ["r²SCAN relaxation of the perfect crystal, in the DFT code (2 atoms): 7 s on 8 vCPUs (AMD EPYC).", "a search of paths of slip on the learned potential PET-MAD (8 atoms): 16 s on 16 vCPUs (AMD EPYC).", "r²SCAN single points of the perfect crystal, in the DFT code (14 atoms): 92 s on 8 vCPUs (Intel Xeon).", "r²SCAN relaxations and single points along a slip, in the DFT code, 2 runs (14 atoms): 333 to 697 s each on 16 vCPUs (Intel Xeon).", "HSE06 single points on r²SCAN's structures, in the DFT code (14 atoms): 92 s on 16 vCPUs (AMD EPYC).", "PBEsol search for the perfect crystal's volume, in the DFT code (2 atoms): 4 s on 8 vCPUs (AMD EPYC).", "PBEsol single points on r²SCAN's structures, in the DFT code (14 atoms): 47 s on 16 vCPUs (Intel Xeon).", "LDA search for the perfect crystal's volume, in the DFT code (2 atoms): 10 s on 8 vCPUs (Intel Xeon).", "LDA single points on r²SCAN's structures, in the DFT code (14 atoms): 43 s on 16 vCPUs (Intel Xeon)."]}